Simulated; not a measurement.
{"reaction": "W(CH3)3F3 + Al(CH3)3 → W(CH3)4F2 + Al(CH3)2F", "what": "Exchange of ligands in the gas: F on W changes places with CH3 on the Al of Al(CH3)3.", "about": "One reaction of two uncharged molecules in the gas. The first is a precursor for atomic layer or chemical vapour deposition, a fragment of one or the product of its earlier exchanges, and the other a co-reactant, etchant, by-product or radical that it may meet. Such reactions run where doses overlap, and are only analogues of those on a surface. The reaction was listed by rule, so the same pair may react faster in another way, and its molecules may never have been made. Each is taken as a monomer, though some, such as BH3 and many of Al's, dimerise. Formulas show which atoms are joined, and no multiple bonds.", "method": {"program": "PySCF 2.15.1, in Gaussian basis sets with density fitting. Elements beyond Kr have scalar-relativistic core potentials, and lighter ones no relativity.", "search": "The learned potential OrbMol-v2 searched each molecule's shapes, conformers and spins. It sought the path from random guesses with the bonds half made, and by drawing the free molecules together, and followed each saddle down on both sides. Isomers of one complex are taken to interconvert freely.", "structures": "The lowest few forms of each molecule and the lowest path's saddles were relaxed in ωB97X-D3(BJ), in def2-TZVP with def2-SVP on C and H. So were that path's intermediates, and the reactants' complex and the deepest one where the potential binds them by over 34 kJ/mol, in one whole spin. That functional also gave the harmonic vibrations (by finite differences), the dipoles, the Mayer bond orders and the Hirshfeld charges, whose free atoms are spherical, spin-restricted Hartree–Fock ones.", "energies": "Single points on those structures in def2-TZVPD, with no counterpoise correction. ωB97M-V is the main method, and each molecule has the spin that is lowest in it. Open shells are unrestricted, and so is a singlet saddle, pair's complex or molecule with a partly filled d shell, where ωB97X-D3(BJ) finds that lower. Those states were tested for stability only in that functional, from which the others start. The d⁰ molecules of Cr, Ru and Os were tested too, unless a doubt says otherwise, but are taken as open shells only where all four functionals prefer that by 8 kJ/mol or more, since exact exchange favours it. Other singlet molecules are restricted and untested. r²SCAN has no exact exchange, and usually puts barriers too low. Spin–orbit coupling is left out, but for the levels of free O, OH and halogen atoms, which are from separate first-order PBE0 runs in our DFT code.", "CCSD(T)": "On restricted Hartree–Fock orbitals with a frozen core, in def2-TZVPP, plus MP2's change on going to def2-QZVPP. It isn't extrapolated to a complete basis. Transition metals' outer s and p shells, and the d shells of Ga to Br and In to I, are correlated in these valence bases with no counterpoise correction, which overbinds their saddles and complexes (by up to 26 kJ/mol, or 39%, in a few tests in MP2).", "thermal_terms": "Ideal gases at 1 bar, of rigid rotors with unscaled harmonic vibrations, each in one conformer. The entropy of modes under about 100 cm⁻¹ is damped by Grimme's formula. All the methods share these terms.", "rates": "Transition-state theory from the free reactants over each saddle, with Eckart's tunnelling. That is in series with their meeting, as hard spheres 5 Å across, and with the products' parting, by detailed balance with such a meeting (or for a single product, with its falling apart at kT/h). They're forward rates, in the limit of high pressure, with any complex in a steady state. An error of 10 kJ/mol changes one eightfold at 300 °C. The shared entropies' error can be tenfold too, and isn't in the spread."}, "known_errors": ["Against measurements on small molecules, ωB97M-V missed three of our five marks. Its reaction enthalpies are off by 7 kJ/mol on average (8%) in 27 cases with no transition metal, which passed, and by 20 (24%) in 14 with one, which missed. Its 16 rates of abstraction are off threefold on average, which passed. Its 12 other rates are off twentyfold, and their changes between like cases by 106%, which missed. The worst are its only two of transition metals: Ti(NMe2)4 with NH3 is ten million times too slow, for no known reason, and Fe(CO)4 with H2, which changes spin, 20,000 times too fast. Its 20 activation energies are off by 7 kJ/mol (42%), which missed. In that order CCSD(T), which lacks that Ti case, is off by 6%, 16%, elevenfold, eightfold and 21%. Four more cases have no calculated rate. Nearly all the rates are of silanes and germanes, and none is of Mo, W, Ru, Rh or Ir, nor of an exchange between centres, a silylation, an addition to an oxo or a transfer of O.", "In 47 random cases with a rate, most of them small, a separate search from other random starts gave one over ten times higher in 1 (2%), by 300,000 times, and over ten times lower in 2.", "DFT refines only the potential's lowest saddle for a stage, unless that fails. "], "molecules": {"W(CH3)3F3": {"spin": "singlet", "reacting_bonds": ["W–F 1.86 Å, order 1.04"], "charges_e": ["W +0.80"], "dipole_D": 2.46, "symmetry_number": 1}, "Al(CH3)3": {"spin": "singlet", "reacting_bonds": ["Al–C 1.96 Å, order 1.05"], "dipole_D": 0.01, "symmetry_number": 6}, "W(CH3)4F2": {"spin": "singlet", "reacting_bonds": ["W–C 2.14 Å, order 1.07"], "charges_e": ["W +0.74"], "dipole_D": 2.05, "symmetry_number": 1}, "Al(CH3)2F": {"spin": "singlet", "reacting_bonds": ["Al–F 1.67 Å, order 1.06"], "charges_e": ["Al +0.65"], "dipole_D": 1.97, "symmetry_number": 2}}, "reaction_enthalpy_at_298_K_kJ_mol": {"ωB97M-V": -47.7, "PW6B95-D3(BJ)": -48.9, "PBE0-D3(BJ)": -46.2, "r²SCAN-D4": -38.5, "CCSD(T)": -56.3, "range": "17.8 kJ/mol, 37% of their mean size", "signs": "agree"}, "of_which_zero_point_kJ_mol": 3.6, "reaction_entropy_at_298_K_J_mol_K": -4.3, "ωB97M-V_reaction_free_energy_at_1_bar_kJ_mol": {"100 °C": -46.3, "200 °C": -46.1, "300 °C": -46.0, "400 °C": -45.8}, "paths": [{"whole_spin": "singlet", "tries": 64, "path": "The lowest found. A lower one may exist.", "stages": [{"saddle_between": "the reactants' complex and an intermediate with both the old and the new bonds, by descents on the potential, whose saddle is like this one", "imaginary_mode_cm-1": "99i", "enthalpy_over_the_free_reactants_at_298_K_kJ_mol": {"ωB97M-V": -49.4, "PW6B95-D3(BJ)": -53.7, "PBE0-D3(BJ)": -43.0, "r²SCAN-D4": -52.4, "range": "10.7 kJ/mol, 22% of their mean size", "signs": "agree"}, "of_which_zero_point_kJ_mol": 8.8, "entropy_at_298_K_J_mol_K": -205.8, "parting": ["W–F 2.03 Å, order 0.50", "Al–C 2.01 Å, order 0.83"], "forming": ["W–C 3.08 Å, order 0.28", "Al–F 1.88 Å, order 0.44"], "charge_on_the_first_reactants_atoms_e": 0.22, "structure_Å": "W 0.00 0.00 0.00; C 1.74 -1.21 0.29; H 2.65 -0.64 0.10; H 1.74 -1.56 1.33; H 1.72 -2.09 -0.37; C 1.04 0.20 -1.83; H 0.52 1.05 -2.31; H 2.11 0.45 -1.72; H 0.91 -0.69 -2.47; C -0.83 -1.81 0.73; H -0.34 -2.28 1.58; H -0.80 -2.49 -0.14; H -1.88 -1.60 0.97; F -1.50 1.02 0.91; F 0.98 1.46 0.59; F -1.35 -0.22 -1.25; Al -1.30 1.04 2.79; C -1.02 2.95 3.16; H -1.89 3.56 2.86; H -0.87 3.13 4.24; H -0.14 3.35 2.64; C -2.88 0.09 3.45; H -2.94 -0.96 3.11; H -2.89 0.07 4.56; H -3.82 0.59 3.14; C 0.39 -0.02 3.06; H 1.38 0.25 2.66; H 0.32 -1.12 3.16; H 0.43 0.35 4.10"}, {"saddle_between": "an intermediate with both the old and the new bonds and the products' complex, by descents on the potential, whose saddle is like this one", "imaginary_mode_cm-1": "96i", "enthalpy_over_the_free_reactants_at_298_K_kJ_mol": {"ωB97M-V": -75.9, "PW6B95-D3(BJ)": -75.8, "PBE0-D3(BJ)": -60.1, "r²SCAN-D4": -65.8, "range": "15.8 kJ/mol, 23% of their mean size", "signs": "agree"}, "of_which_zero_point_kJ_mol": 9.5, "entropy_at_298_K_J_mol_K": -207.2, "parting": ["W–F 2.39 Å, order 0.18", "Al–C 2.76 Å, order 0.13"], "forming": ["W–C 2.21 Å, order 0.93", "Al–F 1.72 Å, order 0.82"], "charge_on_the_first_reactants_atoms_e": -0.13, "structure_Å": "W 0.00 0.00 0.00; C 1.75 -0.21 -1.21; H 2.03 0.78 -1.61; H 1.49 -0.87 -2.06; H 2.59 -0.64 -0.65; C -0.90 0.57 -1.86; H -1.89 1.02 -1.68; H -1.01 -0.27 -2.56; H -0.25 1.34 -2.31; C -1.75 -1.22 -0.14; H -1.84 -1.88 0.74; H -2.67 -0.62 -0.25; H -1.64 -1.86 -1.03; F 1.89 0.43 1.40; F 0.63 -1.73 0.56; F -0.07 1.84 0.24; Al 1.87 -0.66 2.73; C 1.64 0.18 4.47; H 2.56 0.06 5.07; H 1.42 1.25 4.40; H 0.83 -0.30 5.04; C -0.72 0.07 2.09; H -0.27 0.90 2.64; H -0.60 -0.88 2.65; H -1.80 0.25 2.05; C 2.68 -2.41 2.51; H 3.10 -2.55 1.50; H 3.48 -2.57 3.25; H 1.93 -3.20 2.65"}], "lowest_complexes_found": [{"what": "the products' complex", "enthalpy_over_the_free_reactants_at_298_K_kJ_mol": {"ωB97M-V": -165.2, "PW6B95-D3(BJ)": -164.1, "PBE0-D3(BJ)": -147.3, "r²SCAN-D4": -154.4, "range": "17.9 kJ/mol, 11% of their mean size", "signs": "agree"}, "entropy_at_298_K_J_mol_K": -204.3, "parting": ["W–F 2.20 Å, order 0.33", "Al–C 3.37 Å, order 0.00"], "forming": ["W–C 2.11 Å, order 1.21", "Al–F 1.81 Å, order 0.62"], "other_bonds_between_the_two": ["F–Al 1.81 Å, order 0.62"], "charge_on_the_first_reactants_atoms_e": -0.01}, {"what": "an intermediate with both the old and the new bonds", "enthalpy_over_the_free_reactants_at_298_K_kJ_mol": {"ωB97M-V": -86.6, "PW6B95-D3(BJ)": -84.9, "PBE0-D3(BJ)": -75.8, "r²SCAN-D4": -80.5, "range": "10.8 kJ/mol, 13% of their mean size", "signs": "agree"}, "entropy_at_298_K_J_mol_K": -205.3, "parting": ["W–F 2.20 Å, order 0.30", "Al–C 2.16 Å, order 0.49"], "forming": ["W–C 2.40 Å, order 0.58", "Al–F 1.76 Å, order 0.66"], "charge_on_the_first_reactants_atoms_e": 0.01}, {"what": "the reactants' complex", "enthalpy_over_the_free_reactants_at_298_K_kJ_mol": {"ωB97M-V": -56.9, "PW6B95-D3(BJ)": -59.5, "PBE0-D3(BJ)": -53.4, "r²SCAN-D4": -57.3, "range": "6.1 kJ/mol, 11% of their mean size", "signs": "agree"}, "entropy_at_298_K_J_mol_K": -175.9, "parting": ["W–F 2.00 Å, order 0.57", "Al–C 1.99 Å, order 0.96"], "forming": ["W–C 3.61 Å, order 0.10", "Al–F 1.96 Å, order 0.34"], "charge_on_the_first_reactants_atoms_e": 0.29}]}], "rates": {"°C": [100, 200, 300, 400], "log10_rate_constant_cm3_per_molecule_and_s": {"ωB97M-V": [-10.3, -11.5, -12.2, -12.8], "PW6B95-D3(BJ)": [-9.9, -11.0, -11.9, -12.4], "PBE0-D3(BJ)": [-11.1, -12.2, -12.8, -13.3], "r²SCAN-D4": [-10.0, -11.2, -12.0, -12.6], "range": [1.2, 1.2, 0.9, 0.9]}, "ωB97M-V_log10_chance_per_collision": [-0.8, -2.0, -2.8, -3.4], "ωB97M-V_limited_at_300_°C_by": "a saddle", "ωB97M-V_tunnelling_factor_at_the_highest_saddle": [1.0, 1.0, 1.0, 1.0]}, "doubts": ["Some of these results are doubtful; see the notes after them."], "notes_on_the_results": {"doubts": ["Its highest saddle lies below the free reactants in electronic energy, where transition-state theory overstates the rate. No barrier was sought on the way into the complex before it."]}, "run_times": ["search over shapes, conformers and spins, with the learned potential OrbMol-v2, 4 runs (10 to 19 atoms): 19 to 50 s each on 4 vCPUs (AMD EPYC).", "ωB97X-D3(BJ) relaxations and vibrations, and single points in four functionals, in PySCF, 2 runs (16 to 19 atoms): 869 to 1,159 s each on 8 vCPUs (AMD EPYC).", "ωB97X-D3(BJ) relaxations and vibrations, and single points in four functionals, in PySCF, 2 runs (10 to 13 atoms): 127 to 320 s each on 4 vCPUs (AMD EPYC).", "search for a reaction's path, with the learned potential OrbMol-v2 (29 atoms): 738 s on 16 vCPUs (Intel Xeon).", "ωB97X-D3(BJ) saddle search and vibrations, and single points in four functionals, in PySCF, 2 runs (29 atoms): 3,148 to 4,055 s each on 16 vCPUs (AMD EPYC, Intel Xeon).", "ωB97X-D3(BJ) relaxation of a complex, its vibrations, and single points in four functionals, in PySCF, 3 runs (29 atoms): 3,309 to 7,617 s each on 16 vCPUs (AMD EPYC).", "CCSD(T) in a triple-zeta basis, and MP2 in that and a quadruple-zeta one, in PySCF, 2 runs (16 to 19 atoms): 2,450 to 8,420 s each on 32 vCPUs (AMD EPYC).", "CCSD(T) in a triple-zeta basis, and MP2 in that and a quadruple-zeta one, in PySCF, 2 runs (10 to 13 atoms): 176 to 398 s each on 8 vCPUs (AMD EPYC)."]}